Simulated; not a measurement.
{"formula": "Na3RuO5", "space_group": "P3_121", "property": "magnetic ground state among collinear orders", "method": {"name": "r²SCAN", "program": "dft", "known_error": "On insulators without a U in our tests, it told rightly whether a magnet has a net moment or is an antiferromagnet in 124 of 135, missed measured ordered moments by 0.4 μB on average, and gave an order to 9 of 22 that really have none. Its competing phases and elements may have used any of our builds. Put on one zero, their energies agreed within 0.13 meV per atom in nine of ten, but about one magnetic run in fifty ended in another state."}, "notes": ["The moments are spins alone, and a site's is that within a sphere whose radius is about 0.4 of its atom's shortest bond. That holds only a third to three quarters of a 4d or 5d ion's spin.", "A label such as O2 counts that element's sites, in the structure's order."], "caution": "Some of these results are doubtful; see the notes after them.", "values": {"magnetic_order": "antiferromagnetic", "kind_of_order_is_decided_in_this_method": true, "net_moment_μB_per_formula_unit": 0.0, "site_moments_μB": {"Ru": [0.43, -0.43], "O2": [0.04, -0.04], "O3": [0.1, -0.1]}, "list_of_orders": [{"order": "the ground state's order (spins opposed in all of the Ru–Ru pairs at 5.33 Å, none at 5.49 Å and all at 5.80 Å)", "energy_meV_per_magnetic_atom": -4.4}, {"order": "spins opposed in 2/3 of the Ru–Ru pairs at 5.33 Å, none at 5.49 Å and 2/3 at 5.80 Å", "energy_meV_per_magnetic_atom": -2.9}, {"order": "spins opposed in 1/3 of the Ru–Ru pairs at 5.33 Å, 2/3 at 5.49 Å and all at 5.80 Å", "energy_meV_per_magnetic_atom": -0.3}, {"order": "parallel spins", "energy_meV_per_magnetic_atom": 0}]}, "structure": {"cell": {"a": 5.485, "c": 13.36}, "sites": [["Na", "3a", 0.2701, 0, "1/3"], ["Na", "6c", 0.095, 0.3842, 0.919], ["Ru", "3b", 0.3913, 0, "5/6"], ["O", "3b", 0.7092, 0, "5/6"], ["O", "6c", 0.1665, 0.8373, 0.9408], ["O", "6c", 0.1683, 0.6622, 0.7693]], "relaxed_in": "r²SCAN", "starting_structure": "a guess, made by putting other elements into another crystal's structure, and relaxing or resizing it with learned potentials"}, "ground_state": {"method": "r²SCAN", "program": "dft", "energy_above_hull_meV_per_atom": 20}, "notes_on_the_results": {"notes": ["By their coarse meshes of k-points, the list's energies can be several meV off.", "Spins are opposed in all of the Ru–Ru pairs at 5.33 Å and in none at 5.49 Å. The spins form alternating (001) layers, 4.5 Å apart.", "This is the lowest state found from eight collinear starts. The list's distances and energies, per Ru, are from rougher runs with fewer k-points, on the structure relaxed from parallel spins. With the full k-points, and relaxed only where that promised a gain, this state lies 4.4 meV per Ru below parallel spins. Relaxing this order promised next to no gain, so its structure is the one to which the parallel start relaxed. The list leaves out further states, from +0.7 up.", "Without a U, the gap in r²SCAN of a compound with moments on an open d shell can be several times too narrow.", "The ground state leaves out spin–orbit coupling, which is strong on Ru, and can change or remove the moments, and with them the order and any gap."]}}